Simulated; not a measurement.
{"material": "Pnma GdScO₃(110) on Cmc2₁ Si₂N₂O(100)", "family": "junctions of semiconductors and insulators", "design": {"substrate": "Si2N2O", "film": "GdScO3", "fit": 1}, "method": "One abrupt interface between two stoichiometric slabs in vacuum, at 0 K, with the film strained to the substrate. Indices are on the axes of each space group's standard setting. Each crystal was relaxed beforehand in r²SCAN+rVV10 in VASP. The learned potential PET-MAD ranked its faces and endings, and with D3 chose the arrangement, and but for magnetic metals and some other magnets set the film's thinning and inner displacements and each slab's far face, which DFT holds as they are. r²SCAN+rVV10 in our DFT code (PAW, 480 eV, dipole correction) relaxed up to 6 Å on each side of the interface, and the same atoms of each slab alone, for up to three pairs of endings. The values are those of the pair with the highest work of separation less the cost of its two cuts, which is the potential's less what the bare slabs gain in DFT. That pair's bare substrate is then looked up in a table, made once beforehand, of the slabs that this library's calculations relaxed for the same cut of that face. The lowest in the same cell and on the same k-mesh is taken, unless one on another mesh, or in a smaller cell that tiles this one, is clearly lower. Any with more paired anions is passed over. The table's slab is run as it stands, in this cell and on this k-mesh, and here it's 0.39 J/m² lower than the search's own. So the work of separation, the substrate's bare levels and the dipole are that slab's. The bare film is the search's own, and may not be its lowest. The field that carries the joined cell's band edges to the interface is still fitted with the search's own slab. Band edges are those of the unstrained bulk crystals in HSE06, plus any spin–orbit shift, lined up by the atoms' potentials in each slab's middle, and followed to the interface along any field there. The spin–orbit shifts of GdScO₃ are from r²SCAN in VASP.", "check_against_measurements": {"summary": "The valence offsets were compared with published measurements on 103 pairs, whatever face was measured, and the conduction offsets on 40, many of them derived from measured gaps. They were 0.91 and 0.93 eV off (root mean square). Half of the valence offsets were within 0.38 eV, but 19 missed by over 1 eV, and the worst by 3.9 eV. Sorted afterwards, those with a face that is said to be made neutral by a partly filled plane, or with a warning of a field, did no better than predicting no change, and those with a gap of over 6 eV were about 1.2 eV off. The work and the dipole are unchecked. About a fifth of the library was added after this comparison: most of its magnets, ordered alloys and semimetals, every crystal of over 24 atoms, and those with Pr, Nd or a noble gas.", "properties": {"valence offset": {"bar": "missed, with a mean error in a change of 0.92 eV, against a bar of 0.35 and 1.76 for predicting no change", "least_change_taken_as_resolved": "0.95 eV"}, "conduction offset": {"bar": "missed, with a mean error in a change of 0.70 eV, against a bar of 0.35 and 1.42 for predicting no change", "least_change_taken_as_resolved": "0.95 eV"}}}, "known_limit": "Where our DFT code holds a lanthanide's 4f shell in the core, it uses pslibrary's PAW files with an added f projector. That projector was set by agreement with VASP, so a repeat in VASP isn't wholly independent.", "warnings": ["The 4f electrons of Gd are held in the core, as for a trivalent atom, by pslibrary's PAW files with an added f projector that was set by agreement with VASP.", "Nothing tests how far the two crystals would react in time, or whether this interface could be grown. Other faces, endings or oxygen contents can give very different values."], "caution": "Some of these results are doubtful; see the notes after them.", "substrate": {"formula": "Si2N2O", "space_group": "Cmc2_1", "lattice_lengths_A": [8.874, 5.489, 4.849], "face": "(100)", "cells_in_the_ending": 1, "outer_planes_before_relaxing": "O, Si₂ at 1.6 Å, N₂ at 1.9 Å, N₂ at 2.5 Å (the cut goes through a plane of O₂, and leaves it partly filled, with O)", "on_the_relaxed_bare_face": "each element's outermost atom lies at a depth of 0.0 Å for O, 1.2 Å for Si and 1.4 Å for N", "hse06_gap_eV": 6.65, "r2scan_rvv10_gap_without_spin_orbit_coupling_eV": 5.54, "spin_orbit_coupling_included": false, "bare_ionisation_energy_eV": 8.06, "bare_electron_affinity_eV": 1.41}, "film": {"formula": "GdScO3", "space_group": "Pnma", "lattice_lengths_A": [5.74, 7.91, 5.451], "face": "(110)", "cells_in_the_ending": 1, "outer_planes_before_relaxing": "Gd, O₂ at 0.4 Å, O at 0.9 Å, Sc₂ at 1.5 Å (the cut goes through a plane of GdO₄, and leaves it partly filled, with O₂)", "on_the_relaxed_bare_face": "each element's outermost atom lies at a depth of 0.0 Å for Gd, 0.1 Å for O and 1.2 Å for Sc", "note": "The lattice lengths are the unstrained crystal's, and the bare levels the strained film's.", "hse06_gap_eV": 6.28, "r2scan_rvv10_gap_without_spin_orbit_coupling_eV": 5.03, "spin_orbit_coupling_included": true, "bare_ionisation_energy_eV": 5.78, "bare_electron_affinity_eV": -0.5}, "fit": "1 cell of GdScO₃(110) on 2 of Si₂N₂O(100), with [001] along [010], in 53.2 Å² and 180 atoms; the film is strained by +0.7% and −0.8% in the plane and +0.2% along its normal", "values": {"valence_offset_eV": 0.08, "conduction_offset_eV": -0.29, "work_of_separation_J_per_m2": 3.21, "shortest_distance_across_A": 1.62, "interface_dipole_eV": -2.2, "alignment": "between types I and II, as the two valence edges are nearly level"}, "standard_errors": {}, "definitions": {"valence_offset_eV": "The film's valence edge less the substrate's.", "conduction_offset_eV": "The film's conduction edge less the substrate's.", "work_of_separation_J_per_m2": "The energy to part the interface into two relaxed slabs, with the film still strained.", "shortest_distance_across_A": "The shortest distance between an atom of the substrate and one of the film.", "interface_dipole_eV": "How far joining raises the film's levels against the substrate's, from where a common vacuum level puts them."}, "search": ["the learned potential PET-MAD, with D3's dispersion, relaxed 64 placings of 2 pairs of endings, and has a work of separation of 3.59 J/m² for this one, against its own bare slabs", "Si₂N₂O ends, before relaxing and in one cell of its face, in O, Si₂ at 1.6 Å, N₂ at 1.9 Å, N₂ at 2.5 Å (the cut goes through a plane of O₂, and leaves it partly filled, with O)", "GdScO₃ ends, before relaxing and in one cell of its face, in Gd, O₂ at 0.4 Å, O at 0.9 Å, Sc₂ at 1.5 Å (the cut goes through a plane of GdO₄, and leaves it partly filled, with O₂)", "the potential has no spin, and was given Y in place of Gd"], "other_endings": ["with GdScO₃ ending in O₂, GdO at 0.7 Å, Sc₂ at 1.4 Å, GdO at 2.1 Å (the cut goes through a plane of GdO₃, and leaves it partly filled, with O₂), the search's own cells rank 0.77 J/m² behind in the same DFT, and that pair was taken no further"], "bonding": "shortest distance across 1.62 Å (O–Si, the film's atom first); contacts within 1.17 times their covalent radii and 0.7 Å of both atoms' shortest: O–Si 3.8 per nm² at 1.62–1.63 Å, Sc–O 3.8 per nm² at 2.04–2.08 Å, Gd–O 1.9 per nm² at 2.43 Å, Gd–N 3.8 per nm² at 2.74–3.05 Å", "structure": {"cell_A": [[0.0, 5.489, 0.0], [-9.698, 0.0, 0.0], [0.0, 0.0, 53.76]], "symbols": "O Si Si N N N N Si Si O O Si Si N N N N Si Si O O Si Si N N N N Si Si O O Si Si N N N N Si Si O O Si Si N N N N Si Si O O Si Si N N N N Si Si O O Si Si N N N N Si Si O O Si Si N N N N Si Si O O Si Si N N N N Si Si O O Si Si N N N N Si Si O Gd O O O Sc Sc O Gd O O O O Gd O Sc Sc O Gd O O O O Gd O Sc Sc O Gd O O O O Gd O Sc Sc O Gd O O O O Gd O Sc Sc O Gd O O O O Gd O Sc Sc O Gd O O O O Gd O Sc Sc O Gd O O O O Gd O Sc Sc O O O Gd", "substrate_atoms": 100, "positions_from_the_learned_potential_A": [[-4.51, 1.61, 6.52], [-9.64, 1.88, 7.99], [-2.45, 3.49, 8.55], [-1.63, 2.06, 8.56], [-4.09, 3.45, 8.59], [-4.1, 0.74, 9.18], [-1.65, 4.84, 9.08], [-2.44, 0.85, 9.48], [-9.67, 4.72, 9.49], [-4.63, 4.32, 11.05], [-2.14, 1.15, 11.05], [-0.0, 4.66, 12.62], [-2.43, 0.83, 12.62], [-1.68, 4.81, 12.99], [-4.1, 0.68, 12.99], [-4.1, 3.43, 13.56], [-1.68, 2.06, 13.56], [-2.43, 3.57, 13.93], [-0.0, 1.91, 13.93], [-4.59, 1.57, 15.49], [-2.17, 3.92, 15.49], [-0.0, 1.91, 17.06], [-2.43, 3.57, 17.06], [-1.68, 2.06, 17.42], [-4.1, 3.43, 17.42], [-4.1, 0.68, 18.0], [-1.68, 4.81, 18.0], [-2.43, 0.83, 18.36], [-0.0, 4.66, 18.36], [-4.59, 4.32, 19.93], [-2.17, 1.17, 19.93], [-0.0, 4.66, 21.5], [-2.43, 0.83, 21.5], [-1.68, 4.81, 21.86], [-4.1, 0.68, 21.86], [-4.1, 3.43, 22.44], [-1.68, 2.06, 22.44], [-2.43, 3.57, 22.8], [-0.0, 1.91, 22.8], [-4.51, 1.58, 24.34], [-2.2, 3.84, 24.39], [-9.67, 1.83, 25.95], [-2.45, 3.43, 25.93], [-1.66, 1.94, 26.38], [-4.08, 3.26, 26.43], [-4.12, 0.49, 26.76], [-1.65, 4.61, 26.91], [-2.47, 0.62, 27.17], [-9.62, 4.6, 27.25], [-2.45, 0.85, 28.77], [-9.36, 1.61, 6.52], [-4.79, 1.88, 7.99], [-7.3, 3.49, 8.55], [-6.48, 2.06, 8.56], [-8.94, 3.45, 8.59], [-8.95, 0.74, 9.18], [-6.49, 4.84, 9.08], [-7.29, 0.85, 9.48], [-4.82, 4.72, 9.49], [-9.47, 4.32, 11.05], [-6.99, 1.15, 11.05], [-4.85, 4.66, 12.62], [-7.27, 0.83, 12.62], [-6.52, 4.81, 12.99], [-8.95, 0.68, 12.99], [-8.95, 3.43, 13.56], [-6.52, 2.06, 13.56], [-7.27, 3.57, 13.93], [-4.85, 1.91, 13.93], [-9.44, 1.57, 15.49], [-7.02, 3.92, 15.49], [-4.85, 1.91, 17.06], [-7.27, 3.57, 17.06], [-6.52, 2.06, 17.42], [-8.95, 3.43, 17.42], [-8.95, 0.68, 18.0], [-6.52, 4.81, 18.0], [-7.27, 0.83, 18.36], [-4.85, 4.66, 18.36], [-9.44, 4.32, 19.93], [-7.02, 1.17, 19.93], [-4.85, 4.66, 21.5], [-7.27, 0.83, 21.5], [-6.52, 4.81, 21.86], [-8.95, 0.68, 21.86], [-8.95, 3.43, 22.44], [-6.52, 2.06, 22.44], [-7.27, 3.57, 22.8], [-4.85, 1.91, 22.8], [-9.5, 1.57, 24.36], [-7.03, 3.93, 24.38], [-4.85, 1.79, 25.91], [-7.24, 3.51, 25.94], [-6.52, 1.95, 26.16], [-8.91, 3.32, 26.34], [-8.89, 0.56, 26.76], [-6.54, 4.7, 27.01], [-7.26, 0.82, 27.26], [-4.86, 4.52, 27.37], [-7.12, 1.51, 28.69], [-3.28, 0.44, 47.24], [-5.23, 4.96, 47.16], [-3.51, 2.52, 47.07], [-1.16, 1.1, 46.75], [-1.7, 2.91, 46.09], [-6.63, 0.26, 46.05], [-2.86, 4.73, 45.5], [-4.74, 3.32, 45.38], [-0.05, 3.77, 45.32], [-8.09, 1.22, 44.98], [-6.79, 4.18, 44.92], [-5.23, 1.13, 44.87], [-0.44, 0.34, 44.79], [-2.43, 2.06, 44.43], [-3.48, 0.36, 43.79], [-8.32, 3.04, 44.01], [-4.55, 4.19, 43.29], [-6.61, 0.25, 42.98], [-1.71, 5.15, 42.98], [-0.06, 2.05, 42.77], [-8.56, 4.73, 42.69], [-6.92, 2.39, 42.49], [-2.04, 3.02, 42.42], [-4.05, 1.43, 42.15], [-5.14, 3.1, 41.6], [-0.29, 0.36, 41.6], [-6.21, 4.78, 40.99], [-8.2, 3.19, 40.72], [-3.35, 3.82, 40.69], [-1.75, 1.39, 40.47], [-0.51, 4.16, 40.4], [-8.58, 1.05, 40.2], [-3.76, 0.46, 40.15], [-5.74, 2.06, 39.88], [-6.82, 0.36, 39.28], [-1.97, 3.1, 39.28], [-7.9, 4.15, 38.67], [-0.17, 0.26, 38.4], [-5.05, 5.15, 38.36], [-3.42, 2.04, 38.16], [-2.18, 4.82, 38.08], [-0.58, 2.39, 37.86], [-5.44, 3.01, 37.83], [-7.41, 1.43, 37.56], [-8.49, 3.1, 36.95], [-3.64, 0.36, 36.95], [-9.56, 4.78, 36.34], [-1.84, 3.19, 36.07], [-6.7, 3.82, 36.04], [-5.09, 1.39, 35.82], [-3.86, 4.16, 35.74], [-2.22, 1.05, 35.54], [-7.11, 0.46, 35.5], [-9.08, 2.06, 35.23], [-0.46, 0.36, 34.62], [-5.31, 3.1, 34.62], [-1.58, 4.18, 34.05], [-3.5, 0.27, 33.78], [-8.4, 5.12, 33.7], [-6.72, 1.97, 33.6], [-5.46, 4.74, 33.37], [-3.9, 2.41, 33.28], [-8.67, 2.97, 33.12], [-1.13, 1.35, 32.89], [-2.12, 3.07, 32.42], [-6.93, 0.29, 32.25], [-3.16, 4.89, 31.63], [-5.11, 3.21, 31.5], [-0.51, 3.67, 31.32], [-8.39, 1.43, 31.45], [-7.21, 3.95, 31.24], [-5.54, 1.14, 31.03], [-0.48, 0.35, 30.96], [-3.07, 2.32, 30.73], [-3.92, 0.51, 30.17], [-8.26, 2.72, 29.85], [-4.49, 4.34, 28.96], [-9.5, 4.35, 28.84], [-0.19, 1.74, 29.34], [-1.77, 3.05, 29.17]], "relaxed_positions_A": [[-4.51, 1.61, 6.52], [-9.64, 1.88, 7.99], [-2.45, 3.49, 8.55], [-1.63, 2.06, 8.56], [-4.09, 3.45, 8.59], [-4.1, 0.74, 9.18], [-1.65, 4.84, 9.08], [-2.44, 0.85, 9.48], [-9.67, 4.72, 9.49], [-4.63, 4.32, 11.05], [-2.14, 1.15, 11.05], [-0.0, 4.66, 12.62], [-2.43, 0.83, 12.62], [-1.68, 4.81, 12.99], [-4.1, 0.68, 12.99], [-4.1, 3.43, 13.56], [-1.68, 2.06, 13.56], [-2.43, 3.57, 13.93], [-0.0, 1.91, 13.93], [-4.59, 1.57, 15.49], [-2.17, 3.92, 15.49], [-0.0, 1.91, 17.06], [-2.43, 3.57, 17.06], [-1.68, 2.06, 17.42], [-4.1, 3.43, 17.42], [-4.1, 0.68, 18.0], [-1.68, 4.81, 18.0], [-2.43, 0.83, 18.36], [-0.0, 4.66, 18.36], [-4.59, 4.32, 19.93], [-2.17, 1.17, 19.93], [-0.0, 4.66, 21.5], [-2.43, 0.83, 21.5], [-1.68, 4.81, 21.86], [-4.1, 0.68, 21.86], [-4.1, 3.43, 22.44], [-1.68, 2.06, 22.44], [-2.43, 3.57, 22.8], [-0.0, 1.91, 22.8], [-4.5, 1.57, 24.34], [-2.19, 3.85, 24.39], [-9.66, 1.83, 25.95], [-2.43, 3.44, 25.93], [-1.65, 1.95, 26.38], [-4.07, 3.27, 26.41], [-4.11, 0.51, 26.79], [-1.64, 4.62, 26.91], [-2.45, 0.63, 27.2], [-9.6, 4.61, 27.25], [-2.43, 0.8, 28.81], [-9.36, 1.61, 6.52], [-4.79, 1.88, 7.99], [-7.3, 3.49, 8.55], [-6.48, 2.06, 8.56], [-8.94, 3.45, 8.59], [-8.95, 0.74, 9.18], [-6.49, 4.84, 9.08], [-7.29, 0.85, 9.48], [-4.82, 4.72, 9.49], [-9.47, 4.32, 11.05], [-6.99, 1.15, 11.05], [-4.85, 4.66, 12.62], [-7.27, 0.83, 12.62], [-6.52, 4.81, 12.99], [-8.95, 0.68, 12.99], [-8.95, 3.43, 13.56], [-6.52, 2.06, 13.56], [-7.27, 3.57, 13.93], [-4.85, 1.91, 13.93], [-9.44, 1.57, 15.49], [-7.02, 3.92, 15.49], [-4.85, 1.91, 17.06], [-7.27, 3.57, 17.06], [-6.52, 2.06, 17.42], [-8.95, 3.43, 17.42], [-8.95, 0.68, 18.0], [-6.52, 4.81, 18.0], [-7.27, 0.83, 18.36], [-4.85, 4.66, 18.36], [-9.44, 4.32, 19.93], [-7.02, 1.17, 19.93], [-4.85, 4.66, 21.5], [-7.27, 0.83, 21.5], [-6.52, 4.81, 21.86], [-8.95, 0.68, 21.86], [-8.95, 3.43, 22.44], [-6.52, 2.06, 22.44], [-7.27, 3.57, 22.8], [-4.85, 1.91, 22.8], [-9.49, 1.57, 24.36], [-7.01, 3.94, 24.37], [-4.84, 1.79, 25.91], [-7.23, 3.52, 25.94], [-6.5, 1.96, 26.16], [-8.9, 3.33, 26.33], [-8.88, 0.57, 26.75], [-6.52, 4.71, 27.01], [-7.24, 0.83, 27.27], [-4.85, 4.52, 27.37], [-7.09, 1.52, 28.7], [-3.32, 0.45, 47.29], [-5.27, 4.98, 47.21], [-3.54, 2.54, 47.12], [-1.2, 1.11, 46.8], [-1.74, 2.93, 46.13], [-6.67, 0.28, 46.1], [-2.89, 4.74, 45.55], [-4.77, 3.33, 45.42], [-0.08, 3.79, 45.37], [-8.13, 1.24, 45.02], [-6.82, 4.19, 44.96], [-5.27, 1.15, 44.91], [-0.48, 0.35, 44.84], [-2.46, 2.07, 44.48], [-3.52, 0.38, 43.84], [-8.36, 3.06, 44.06], [-4.58, 4.21, 43.33], [-6.64, 0.27, 43.03], [-1.74, 5.16, 43.02], [-0.1, 2.07, 42.82], [-8.6, 4.75, 42.74], [-6.95, 2.4, 42.53], [-2.08, 3.03, 42.47], [-4.09, 1.44, 42.2], [-5.18, 3.12, 41.65], [-0.33, 0.37, 41.65], [-6.25, 4.8, 41.04], [-8.23, 3.21, 40.77], [-3.38, 3.84, 40.74], [-1.78, 1.4, 40.52], [-0.55, 4.18, 40.44], [-8.61, 1.07, 40.24], [-3.8, 0.48, 40.2], [-5.77, 2.07, 39.93], [-6.85, 0.37, 39.32], [-2.0, 3.12, 39.32], [-7.93, 4.17, 38.72], [-0.2, 0.27, 38.45], [-5.09, 5.17, 38.41], [-3.46, 2.06, 38.2], [-2.22, 4.83, 38.13], [-0.62, 2.4, 37.91], [-5.47, 3.03, 37.88], [-7.45, 1.44, 37.61], [-8.52, 3.12, 36.99], [-3.67, 0.37, 37.0], [-9.59, 4.8, 36.39], [-1.88, 3.21, 36.11], [-6.73, 3.84, 36.09], [-5.13, 1.4, 35.87], [-3.89, 4.18, 35.79], [-2.26, 1.07, 35.59], [-7.14, 0.48, 35.55], [-9.12, 2.07, 35.28], [-0.5, 0.37, 34.67], [-5.35, 3.12, 34.67], [-1.59, 4.21, 34.06], [-3.55, 0.28, 33.81], [-8.46, 5.16, 33.71], [-6.73, 2.0, 33.58], [-5.54, 4.75, 33.42], [-3.91, 2.46, 33.34], [-8.74, 2.98, 33.14], [-1.16, 1.39, 32.95], [-2.16, 3.1, 32.45], [-7.0, 0.29, 32.27], [-3.19, 4.86, 31.63], [-5.17, 3.2, 31.55], [-0.59, 3.66, 31.25], [-8.45, 1.44, 31.43], [-7.29, 3.96, 31.27], [-5.56, 1.1, 31.09], [-0.59, 0.4, 30.94], [-3.08, 2.25, 30.77], [-3.96, 0.5, 30.18], [-8.28, 2.73, 29.83], [-4.48, 4.31, 28.95], [-9.47, 4.37, 28.84], [-0.2, 1.78, 29.27], [-1.8, 3.12, 29.2]], "largest_force_eV_per_A": 0.061}, "notes_on_the_results": {"warnings": ["Alone, the slab of Si₂N₂O has states deep in its gap, as a face that isn't fully reconstructed does. Its bare levels, the dipole and the work may therefore be far from a real surface's, and so may the line-up where the crystals hardly bond.", "GdScO₃'s bare levels, and so the dipole, are those of its partly filled plane, and may be far from a real surface's. So may the line-up, where the crystals hardly bond.", "The joined cell has rearranged, moving an atom of O in GdScO₃ by 2.5 Å, and another search could end elsewhere.", "The crystals have begun to react or mix, and the values include that. These atoms have lost at least half of their shortest bonds to their own crystal, and are bonded to the other: 1 O of GdScO₃ (from Gd to Si).", "Alone, the slab of Si₂N₂O has rearranged, moving an atom of O by 1.6 Å. Its bare levels are that slab's, and the work is measured against it.", "The method joins the film to the table's slab again only where under 0.5 J/m² of work is left, so this joined cell is the search's own, and may not be the lowest. A lower one would have a higher work, and could have another line-up and dipole.", "The comparison with measurements had each search's own bare slabs and joined cell, so it doesn't test a work that is found this way."]}, "run_times": ["structure search with the learned potential PET-MAD and D3 (180 atoms): 706 s on 16 vCPUs (AMD EPYC).", "r²SCAN+rVV10 potentials and edges of a bulk crystal in our DFT code (10 atoms): 12 s on 16 vCPUs (AMD EPYC).", "HSE06 band edges of a bulk crystal in our DFT code (10 atoms): 7 s on 16 vCPUs (AMD EPYC).", "r²SCAN+rVV10 potentials and edges of a bulk crystal in our DFT code (20 atoms): 10 s on 16 vCPUs (AMD EPYC).", "HSE06 band edges of a bulk crystal in our DFT code (20 atoms): 62 s on 60 vCPUs (AMD EPYC).", "r²SCAN+rVV10 relaxation of a slab in our DFT code, 4 runs (80 to 180 atoms): 188 to 2,676 s each on 16 vCPUs (AMD EPYC).", "r²SCAN+rVV10 single point of a slab in our DFT code, 4 runs (80 to 180 atoms): 59 to 857 s each on 16 vCPUs (AMD EPYC, Intel Xeon).", "r²SCAN+rVV10 relaxation of a slab in our DFT code (100 atoms): 170 s on 16 vCPUs (AMD EPYC).", "r²SCAN+rVV10 single point of a slab in our DFT code (100 atoms): 64 s on 16 vCPUs (AMD EPYC).", "r²SCAN+rVV10 single point of the table's slab in our DFT code (100 atoms): 93 s on 16 vCPUs (Intel Xeon).", "HSE06 band edges of Si₂N₂O, at listed points and over the zone, in our DFT code (10 atoms): 11 s on 16 vCPUs (AMD EPYC).", "HSE06 band edges of GdScO₃, at listed points and over the zone, in our DFT code (20 atoms): 14 s on 16 vCPUs (AMD EPYC)."]}